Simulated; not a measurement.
{"formula": "BaNiIn3", "space_group": "I4mm", "property": "plasma frequency and Fermi velocity", "method": {"name": "r²SCAN", "program": "The DFT code and BoltzTraP2 26.3.1", "known_error": "In our tests on 28 metals, its plasma frequencies missed the measured ones by 13% in the median and were mostly too high, most of all in the magnets Fe and FeSn, at 1.7 and 2.6 times the measured."}, "notes": ["BoltzTraP2 interpolated the bands from 387 irreducible k-points. The sums over the Fermi surface are at 300 K, without spin–orbit coupling. The plasma frequency is Drude's, unscreened. All electrons are taken to have one mean free path λ, which isn't calculated. Correlations that make electrons heavier are left out."], "structure": {"cell": {"a": 4.77, "c": 11.347}, "sites": [["Ba", "2a", 0, 0, 0], ["Ni", "2a", 0, 0, 0.3622], ["In", "2a", 0, 0, 0.5893], ["In", "4b", 0, 0.5, 0.263]], "relaxed_in": "r²SCAN", "starting_structure": "a guess, made by putting other elements into a known structure and scaling its cell"}, "values": {"plasma_frequency_eV": 4.57, "rms_fermi_velocity_1e5_m_per_s": 5.85, "resistivity_times_mean_free_path_1e-16_ohm_m2": 14.6, "lowest_plasma_frequency_eV": 4.15, "highest_plasma_frequency_eV": 4.76, "resistivity_times_mean_free_path_along_best_axis_1e-16_ohm_m2": 13.2, "resistivity_times_mean_free_path_along_worst_axis_1e-16_ohm_m2": 18.7}, "ground_state": {"method": "r²SCAN", "program": "dft", "energy_above_hull_meV_per_atom": 90, "magnetic_order": "none"}, "notes_on_the_results": {"notes": ["The plasma frequency is 4.76 eV in the ab plane and 4.15 along c, with a root mean square of 4.57. On their own k-mesh, these sums have 0.60 states per eV and atom at the Fermi level.", "The resistivity times λ is 13.2 × 10⁻¹⁶ Ω m² in the ab plane and 18.7 along c, with a harmonic mean of 14.6."]}, "run_times": {"this_property": ["r²SCAN single point with band energies, 4 runs (5 atoms, 400 k-points): from 14 s (bands at 65 k-points) to 24 s (bands at 320 k-points) on 4 vCPUs (AMD EPYC), summing to 78 s.", "r²SCAN single point with band energies (5 atoms, 400 k-points, bands at 387 k-points): 10 s on 16 vCPUs (Intel Xeon).", "BoltzTraP2, band interpolation and Boltzmann transport, 3 runs (5 atoms, 4 bands): from 7 s (65 irreducible k-points) to 8 s (153 irreducible k-points) on 4 vCPUs (Intel Xeon), summing to 22 s.", "Together these used 9.3 vCPU-minutes."]}}